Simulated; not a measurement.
{"property": "segregation of a dopant, solute or vacancy to a planar fault", "host": "W", "host_structure": "bcc", "fault": "top of the slip by 1/2[1 -1 1] on (1 1 0)", "guest": "Zr on a site of W", "series": ["Guests on sites of W at the top of the slip by 1/2[1 -1 1] on (1 1 0) in bcc W"], "definition": "A segregation energy is that of the cell with the guest at a site, less that with it at the reference, 10.2 Å from the fault's middle. A negative one means that the fault binds the guest. The crystal has slipped by 0.50 of the vector, where its energy is highest, so a negative one lowers the barrier to slip.", "method": "r²SCAN, with plane waves and PAW, in a fixed periodic cell of 120 sites, in which the faults lie 23 Å apart and the guest 9.0 Å from its images. The learned potential PET-MAD, which knows no charge, relaxed 15 starts, with the guest or its neighbours pushed off each site. r²SCAN relaxed every atom, from each ideal site, keeping each start's symmetry, with each atomic plane's centre held sideways. The plane waves faded out smoothly about a cutoff of 330 eV, with Gaussian smearing of 0.2 eV, and energies are taken to zero width. It was relaxed on 4×3×1 k-points, and its energy is on 7×6×2 (generalised). The DFT code's search for lower electronic states ran on each final structure, on the coarser mesh, and included magnetic ones. PBEsol and RPBE repeated the main sites as single points on r²SCAN's structures, at 330 and 330 eV. The structures were scaled by 0.995 for PBEsol and 1.009 for RPBE, which brings the pure host to that functional's own volume. There is no spin–orbit coupling, and no vibration or temperature. Neighbours are listed out to 3.35 Å, or to 1.22 times the nearest one's distance if that is more.", "known_errors": "These segregation energies haven't been checked against measurements. Wider or longer cells, or denser k-meshes, moved the energies of ten substitutional solutes in nonmagnetic elemental metals by 0.005 eV (5%) on average, and at most by 0.02. Larger cells weren't tried in compounds. A search with three times the starts and no symmetry changed one of 13 cases drawn at random, none of them an interstitial, by over 0.01 eV. That was Ni in TiN, by 0.06, which can leave its site in several directions. A metal's expansion is an estimate, corrected by the finer mesh's stress and a guessed stiffness, and can differ by 0.05 Å from its relaxed structure's.", "segregation_energy_on_the_site_nearest_the_fault's_middle_eV": {"r2SCAN": -0.362, "PBEsol": -0.258, "RPBE": -0.274}, "agreement": "The methods agree on the sign. They span 0.104, or 35% of their mean size.", "sites": [{"height_ang": -1.22, "segregation_energy_eV": {"r2SCAN": -0.362, "PBEsol": -0.258, "RPBE": -0.274}, "r2SCAN": {"without_the_guest": {"neighbours_ang": "6 W at 2.744, 2 W at 2.796, 4 W at 3.169", "bader_charge_e": 0.0}, "neighbours_ang": "2 W at 2.801, 2 W at 2.812, 2 W at 2.848, 2 W at 2.853, 2 W at 3.196, 2 W at 3.232", "move_off_the_site_ang": 0.09, "bader_charge_e": 1.29, "segregation_on_the_coarser_mesh_eV": -0.389}}, {"height_ang": -3.46, "segregation_energy_eV": {"r2SCAN": 0.067, "PBEsol": 0.088, "RPBE": 0.081}, "r2SCAN": {"without_the_guest": {"neighbours_ang": "2 W at 2.738, 6 W at 2.744, 2 W at 3.164, 4 W at 3.169", "bader_charge_e": 0.0}, "neighbours_ang": "4 W at 2.785, 2 W at 2.792, 2 W at 2.799, 6 W at 3.184", "move_off_the_site_ang": 0.01, "bader_charge_e": 1.27, "segregation_on_the_coarser_mesh_eV": 0.056}}, {"height_ang": -5.69, "segregation_energy_eV": {"r2SCAN": 0.045}, "r2SCAN": {"without_the_guest": {"neighbours_ang": "2 W at 2.738, 6 W at 2.744, 4 W at 3.166, 2 W at 3.169", "bader_charge_e": 0.0}, "neighbours_ang": "6 W at 2.786, 2 W at 2.792, 3 W at 3.180, 3 W at 3.184", "move_off_the_site_ang": 0.0, "bader_charge_e": 1.29, "segregation_on_the_coarser_mesh_eV": 0.042}}, {"height_ang": -7.93, "segregation_energy_eV": {"r2SCAN": 0.008}, "r2SCAN": {"without_the_guest": {"neighbours_ang": "8 W at 2.745, 6 W at 3.169", "bader_charge_e": 0.0}, "neighbours_ang": "6 W at 2.788, 2 W at 2.792, 6 W at 3.184", "move_off_the_site_ang": 0.0, "bader_charge_e": 1.3, "segregation_on_the_coarser_mesh_eV": -0.001}}, {"height_ang": -10.18, "role": "the reference", "stands_at_eV": 0.0, "r2SCAN": {"without_the_guest": {"neighbours_ang": "8 W at 2.744, 6 W at 3.169", "bader_charge_e": 0.0}, "neighbours_ang": "6 W at 2.788, 2 W at 2.792, 6 W at 3.184", "move_off_the_site_ang": 0.0, "bader_charge_e": 1.3}}], "change_in_the_fault's_energy_for_each_percent_of_those_sites_mJ_per_m2": {"about": "It's an estimate for dilute guests spread at random, with no segregation. One part sums the energies on the 6 atomic planes of W nearest the fault, and is uncertain by about 1.1, from the reference alone. The other is from the clean fault's energies in the DFT code under biaxial strains of ±2%, as each per cent changes the lattice by +0.088%, taken as alike along all axes.", "r2SCAN": -9.6, "its_parts": {"from_the_sites": -11.3, "from_the_lattice": 1.7}}, "relaxation_volume_at_the_reference_from_the_cell's_pressure_r2SCAN_ang3": 4.2, "clean_fault_r2SCAN": {"energy_mJ_per_m2": 1942, "expansion_along_the_normal_ang": 0.18, "volume_for_each_site_ang3": 16.04}, "perfect_crystal_r2SCAN": {"space_group": "Im-3m (229)", "unstrained_cell_to_which_the_indices_refer": {"a_ang": 3.169, "b_ang": 3.169, "c_ang": 3.169, "alpha": 90.0, "beta": 90.0, "gamma": 90.0}, "bulk_modulus_at_fixed_shape_and_sites_GPa": 319}, "structures_r2SCAN": {"about": "The atoms are those nearest the guest, in Å from it, with z along the fault's normal.", "cell_ang": [[7.318, -5.175, 0.0], [1.83, 10.35, 0.0], [0.457, -1.294, 22.59]], "at_a_height_of_-1.22_ang": ["Zr 0.000 0.000 0.000", "W 2.799 0.008 -0.058", "W -2.801 -0.013 -0.058", "W 1.407 0.010 2.434", "W -1.409 -0.015 2.436", "W 0.920 1.308 -2.355", "W -0.922 -1.312 -2.355", "W -0.941 2.689 -0.110", "W 0.939 -2.694 -0.109", "W 1.832 2.614 -0.105", "W -1.834 -2.616 -0.105", "W -1.828 1.290 -2.332", "W 1.826 -1.294 -2.332", "W 0.467 2.565 2.335", "W -0.469 -2.570 2.335", "W -2.282 2.561 2.332", "W 2.280 -2.564 2.332", "W -3.661 2.586 -0.109", "W 3.658 1.292 -2.345", "W -3.659 -1.297 -2.346", "W -0.007 3.889 -2.349", "W 0.006 -3.893 -2.349", "W -0.001 -0.002 -4.577", "W 3.207 2.583 2.334", "W -3.209 -2.587 2.333", "W 4.139 -0.007 2.370", "W -0.462 1.299 4.612", "W 0.460 -1.303 4.613"], "at_the_reference": ["Zr 0.000 0.000 0.000", "W -0.931 2.626 -0.001", "W 0.930 -2.627 -0.001", "W 2.787 -0.003 -0.001", "W -2.787 0.002 -0.001", "W 0.929 1.314 -2.278", "W -0.930 -1.316 -2.278", "W 0.930 1.313 2.280", "W -0.930 -1.315 2.281", "W -1.836 1.298 -2.253", "W 1.836 -1.299 -2.253", "W 1.838 2.600 -0.001", "W -1.839 -2.600 -0.001", "W -1.837 1.298 2.257", "W 1.836 -1.298 2.257", "W 3.659 -2.588 -0.001", "W -0.002 3.887 -2.245", "W 3.666 1.294 -2.246", "W -3.666 -1.294 -2.246", "W 0.002 -3.888 -2.246", "W 3.666 1.294 2.249", "W -0.002 3.887 2.249", "W 0.002 -3.888 2.249", "W -3.666 -1.295 2.249", "W 0.000 0.000 4.496", "W 0.000 0.000 -4.496"]}, "run_times": ["r²SCAN relaxation of the perfect crystal, in the DFT code (1 atoms): 11 s on 8 vCPUs (AMD EPYC).", "r²SCAN single points of the perfect crystal, in the DFT code (10 atoms): 65 s on 8 vCPUs (AMD EPYC).", "r²SCAN relaxations and single points along a slip, in the DFT code (10 atoms): 634 s on 16 vCPUs (AMD EPYC).", "a search of a guest's sites and forms on the learned potential PET-MAD (120 atoms): 32 s on 16 vCPUs (Intel Xeon).", "r²SCAN runs of the wide cell without a guest, in the DFT code, 2 runs (120 atoms): 424 to 864 s each on 16 vCPUs (AMD EPYC, AMD EPYC 9755).", "r²SCAN relaxation and single point of a guest at one site, in the DFT code, 5 runs (120 atoms): 1,405 to 2,628 s each on 16 vCPUs (AMD EPYC, Intel Xeon 6975P-C, Intel Xeon Platinum 8488C).", "PBEsol search for the perfect crystal's volume, in the DFT code (1 atoms): 5 s on 8 vCPUs (AMD EPYC).", "PBEsol single points on r²SCAN's structures, in the DFT code, 3 runs (120 atoms): 954 to 1,439 s each on 16 vCPUs (AMD EPYC 9755, Intel Xeon).", "RPBE search for the perfect crystal's volume, in the DFT code (1 atoms): 5 s on 8 vCPUs (AMD EPYC).", "RPBE single points on r²SCAN's structures, in the DFT code, 3 runs (120 atoms): 907 to 1,207 s each on 16 vCPUs (AMD EPYC 9755)."]}